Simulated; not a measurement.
{"formula": "GdPo", "space_group": "P-6m2", "property": "Bader charges", "method": {"name": "r²SCAN+rVV10, with Bader's analysis of the density", "program": "our DFT code", "known_error": "In our tests on over 100 crystals, our DFT code's and VASP's mean charges of an element differed by 0.01 e in the median, and by about 0.3 e at most, in perchlorates, where our DFT code's match a calculation with all the electrons."}, "notes": ["A Bader charge is not an oxidation state: in a salt it's usually smaller, and in an alloy it also counts how the atoms share the space.", "Our own script averages the atoms' charges, and gives any maximum of the density on a bond between two like atoms of a non-metal or metalloid to those atoms.", "Electrons between the atoms, as in an electride, count as an atom's unless the density has a maximum there.", "The values leave out spin–orbit coupling.", "The remaining notes are on the crystal's structure and ground state.", "Two compounds that might be among its lowest competing phases, Gd₈Po₃ (structure by analogy, space group C2/m, with 44 atoms in its primitive cell) and Gd₂Po (structure by analogy, space group Pnma, with 36 atoms in its primitive cell), went uncalculated, so the energy above the hull may be too low.", "Rough estimates, from structures that learned potentials relaxed, put some other structures of this formula higher, and DFT didn't calculate them.", "Nearly all the compounds of Po from which the hull is built are copies of like elements' compounds, so a missing competing phase is likelier than usual."], "caution": "The crystal's structure or ground state is in some doubt; see the notes after the results.", "values": {"mean_charges_e": {"Gd": 1.29, "Po": -1.29}, "mean_basin_volumes_Å3": {"Gd": 23.2, "Po": 41.1}}, "structure": {"cell": {"a": 4.198, "c": 4.215}, "sites": [["Gd", "1a", 0, 0, 0], ["Po", "1d", "1/3", "2/3", 0.5]], "relaxed_in": "r²SCAN+rVV10", "starting_structure": "a guess, made by putting other elements into another crystal's structure, with its cell estimated from like compounds, by learned potentials and a fit to DFT's volumes"}, "ground_state": {"method": "r²SCAN+rVV10", "program": "our DFT code", "energy_above_hull_meV_per_atom": 0, "magnetic_order": "ferromagnetic"}, "notes_on_the_results": {"notes": ["The remaining notes are on the crystal's structure and ground state.", "r²SCAN+rVV10 can choose the wrong magnetic order in a metal."]}, "run_times": {"this_property": ["Our DFT code, r²SCAN+rVV10 single point with Bader charges (2 atoms, 16×16×16 k-mesh, spin-polarised): 2.4 min on 4 vCPUs (Intel Xeon)."]}}